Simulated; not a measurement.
{"series": "Adsorption of OHx on bare β-Si₃N₄(0001)", "what_changes": "the number of H", "about": "These values are gathered from the members' own records, and the series may have further members that aren't given here. A pair of members is compared in the methods that have both. The methods disagree on it if two put it in opposite orders, each by more than any stated margin, and it's otherwise too close to tell if one is within that margin. Signs are counted likewise. A percentage is null where the mean size is within the margin. Agreement between methods doesn't show that they're right.", "quantities": [{"quantity": "adsorption energy, in eV", "methods_and_checks": ["Plane-wave PAW DFT, with one adsorbate in a periodic slab's cell. A learned potential proposed the poses, r²SCAN+rVV10 relaxed the best, and the other functionals took its lowest structure, which they relaxed again on metals and left as it was elsewhere, so another form may be lower in them. Each value is for the lowest structure found in which the adsorbate stays whole, counted from the clean slab and the free adsorbate, and is negative for binding. A member that reacted in every start, or in effect in its lowest structure, is missing. Reactions weren't searched for and no barrier was calculated, so a member with no remark on a lower product may be only metastable too. Members can also differ in their cell, as each one's coverage shows, and unlike surfaces in their slab's thickness and in how fully they're ended."], "members": [{"member": "O", "note": "0.7 per nm²; O bonded to the surface's Si at 1.66 Å, with 2 Si–N bonds of the slab opened; counted from a metastable form of the clean slab; its class is unchecked against measurements", "r²SCAN+rVV10": -4.42, "rev-vdW-DF2": -4.71, "RPBE-D3": -4.16, "HSE06-D3": -4.35, "ωB97M-V": -4.39}, {"member": "OH", "note": "0.7 per nm²; O bonded to the surface's Si at 1.60 Å, hydrogen-bonded; counted from a metastable form of the clean slab; its class is unchecked against measurements", "r²SCAN+rVV10": -4.47, "rev-vdW-DF2": -4.44, "RPBE-D3": -4.16, "HSE06-D3": -4.3, "ωB97M-V": -4.24}], "agreement": {"margin": 0.05, "all methods": {"on_each_member's_sign": {"agree": 2, "disagree": 0}, "on_each_pair's_order": {"agree": 0, "disagree": 0, "too_close_to_tell": 1}}, "rev-vdW-DF2 against r²SCAN+rVV10": {"on_each_member's_sign": {"agree": 2, "disagree": 0}, "on_each_pair's_order": {"agree": 0, "disagree": 0, "too_close_to_tell": 1}, "mean_difference": -0.13, "mean_absolute_difference_as_percent_of_the_mean_size": 3.6, "mean_absolute_difference_in_changes_between_members_as_percent_of_their_mean_size": null}, "RPBE-D3 against r²SCAN+rVV10": {"on_each_member's_sign": {"agree": 2, "disagree": 0}, "on_each_pair's_order": {"agree": 0, "disagree": 0, "too_close_to_tell": 1}, "mean_difference": 0.285, "mean_absolute_difference_as_percent_of_the_mean_size": 6.4, "mean_absolute_difference_in_changes_between_members_as_percent_of_their_mean_size": null}, "HSE06-D3 against r²SCAN+rVV10": {"on_each_member's_sign": {"agree": 2, "disagree": 0}, "on_each_pair's_order": {"agree": 0, "disagree": 0, "too_close_to_tell": 1}, "mean_difference": 0.12, "mean_absolute_difference_as_percent_of_the_mean_size": 2.7, "mean_absolute_difference_in_changes_between_members_as_percent_of_their_mean_size": null}, "ωB97M-V against r²SCAN+rVV10": {"on_each_member's_sign": {"agree": 2, "disagree": 0}, "on_each_pair's_order": {"agree": 0, "disagree": 0, "too_close_to_tell": 1}, "mean_difference": 0.13, "mean_absolute_difference_as_percent_of_the_mean_size": 2.9, "mean_absolute_difference_in_changes_between_members_as_percent_of_their_mean_size": null}}}]}